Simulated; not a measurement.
{"formula": "Y3Pt4Al4", "space_group": "Immm", "property": "orbital make-up of the electronic states", "method": {"name": "r²SCAN, with Löwdin's projections of the states", "program": "our DFT code", "known_error": "In our tests on 61 crystals, our DFT code and VASP agreed within 0.05 eV on a centre and 1 point on a share nine times in ten, but another choice of orbitals often changes a share by 10 to 60% of itself, and typically moves a centre by 0.1 eV, or by 0.3 for an early metal's d and 0.7 for a metal's p."}, "notes": ["Our DFT code projects the states on free atoms' orbitals, made orthogonal by Löwdin's method, and our own script averages over energy, so counts and shares are approximate.", "A shell's centre is the mean energy of the middle 80% of its filled states, over all its element's atoms, and its marks are the means around their 10% and 90% points. Its count includes its share of the bonds, so a formally empty shell has one too.", "Energies are from the Fermi level, and states are counted down to −12 eV, or −17 for Y 4d and Al 3p. A shell may have gaps between its marks, so its centre is a mean and needn't be a level. Weight in a distant band can pull a mark far out, and the centre too.", "Densities of states are of both spins, and are converged to about 5%, except beside narrow peaks and in dips. Those at the Fermi level are averaged over about 0.1 eV, so beside a steep edge they take in its tail.", "The rest of the states lies in shells that aren't named, such as most elements' outer s, or in no orbital, as between the atoms. Most metals' empty p shells aren't projected on, so their neighbours' counts and shares take in part of that weight.", "The d shell of Y is wide enough to take in part of the neighbours' states, so its weight in the filled states and at the Fermi level can be too high.", "These states are calculated without spin–orbit coupling, which would split Pt 5d."], "values": {"filled_shells": {"Y 4d": {"electrons_per_atom": 2.0, "centre_eV": -2.86, "lower_mark_eV": -5.9, "upper_mark_eV": -0.3}, "Pt 5d": {"electrons_per_atom": 9.0, "centre_eV": -3.82, "lower_mark_eV": -5.1, "upper_mark_eV": -2.4}, "Al 3p": {"electrons_per_atom": 2.2, "centre_eV": -3.35, "lower_mark_eV": -6.9, "upper_mark_eV": -0.5}}, "states_at_the_fermi_level_per_eV_per_atom": 0.59, "mean_states_per_eV_per_atom_in_ranges_from_the_fermi_level": {"−1.5 to 0 eV": 0.47, "−0.3 to 0 eV": 0.51, "0 to 0.3 eV": 0.51, "0 to 1.5 eV": 0.45}, "shares_at_the_fermi_level_percent": {"Y 4d": 42, "Al 3p": 26, "Pt 5d": 12, "the rest": 20}, "states_at_the_fermi_level_per_eV_per_atom_of_its_element": {"Y 4d": 0.91, "Pt 5d": 0.19, "Al 3p": 0.43}}, "structure": {"cell": {"a": 4.118, "b": 7.168, "c": 14.11}, "sites": [["Y", "2a", 0, 0, 0], ["Y", "4j", 0.5, 0, 0.3805], ["Pt", "4h", 0, 0.205, 0.5], ["Pt", "4i", 0, 0, 0.217], ["Al", "8l", 0, 0.3025, 0.3221]], "relaxed_in": "r²SCAN", "starting_structure": "a guess, made by putting other elements into a known structure and scaling its cell"}, "ground_state": {"method": "r²SCAN", "program": "our DFT code", "energy_above_hull_meV_per_atom": 14, "magnetic_order": "none"}, "notes_on_the_results": {"notes": ["Within 1.5 eV of the Fermi level the density of states, per eV and atom and averaged over about 0.1 eV, is highest (0.59) at the Fermi level. Within 1.5 eV of the Fermi level it is lowest (0.29) at +1.40 eV."]}, "run_times": {"this_property": ["Our DFT code, r²SCAN single point with density of states (11 atoms, 9×9×9 k-mesh, 17×17×17 k-mesh for the density of states): 54 s on 16 vCPUs (AMD EPYC)."]}}